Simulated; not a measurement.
{"reaction": "Al(N(CH3)2)3 + PH3 → Al(N(CH3)2)2(PH2) + HN(CH3)2", "what": "Protolysis in the gas: the PH2 of PH3 takes the place of N(CH3)2 on Al, and that leaves with its H.", "about": "One reaction of two uncharged molecules in the gas. The first is a precursor for atomic layer or chemical vapour deposition, a fragment of one or the product of its earlier exchanges, and the other a co-reactant, etchant, by-product or radical that it may meet. Such reactions run where doses overlap, and are only analogues of those on a surface. The reaction was listed by rule, so the same pair may react faster in another way, and its molecules may never have been made. Each is taken as a monomer, though some, such as BH3 and many of Al's, dimerise. Formulas show which atoms are joined, and no multiple bonds.", "method": {"program": "PySCF 2.15.1, in Gaussian basis sets with density fitting. Elements beyond Kr have scalar-relativistic core potentials, and lighter ones no relativity.", "search": "The learned potential OrbMol-v2 searched each molecule's shapes, conformers and spins. It sought the path from random guesses with the bonds half made, and by drawing the free molecules together, and followed each saddle down on both sides. Isomers of one complex are taken to interconvert freely.", "structures": "The lowest few forms of each molecule and the lowest path's saddles were relaxed in ωB97X-D3(BJ), in def2-TZVP with def2-SVP on C and H. So were that path's intermediates, and the reactants' complex and the deepest one where the potential binds them by over 34 kJ/mol, in one whole spin. That functional also gave the harmonic vibrations (by finite differences), the dipoles, the Mayer bond orders and the Hirshfeld charges, whose free atoms are spherical, spin-restricted Hartree–Fock ones.", "energies": "Single points on those structures in def2-TZVPD, with no counterpoise correction. ωB97M-V is the main method, and each molecule has the spin that is lowest in it. Open shells are unrestricted, and so is a singlet saddle, pair's complex or molecule with a partly filled d shell, where ωB97X-D3(BJ) finds that lower. Those states were tested for stability only in that functional, from which the others start. The d⁰ molecules of Cr, Ru and Os were tested too, unless a doubt says otherwise, but are taken as open shells only where all four functionals prefer that by 8 kJ/mol or more, since exact exchange favours it. Other singlet molecules are restricted and untested. r²SCAN has no exact exchange, and usually puts barriers too low. Spin–orbit coupling is left out, but for the levels of free O, OH and halogen atoms, which are from separate first-order PBE0 runs in our DFT code.", "thermal_terms": "Ideal gases at 1 bar, of rigid rotors with unscaled harmonic vibrations, each in one conformer. The entropy of modes under about 100 cm⁻¹ is damped by Grimme's formula. All the methods share these terms.", "rates": "Transition-state theory from the free reactants over each saddle, with Eckart's tunnelling. That is in series with their meeting, as hard spheres 5 Å across, and with the products' parting, by detailed balance with such a meeting (or for a single product, with its falling apart at kT/h). They're forward rates, in the limit of high pressure, with any complex in a steady state. An error of 10 kJ/mol changes one eightfold at 300 °C. The shared entropies' error can be tenfold too, and isn't in the spread."}, "known_errors": ["Against measurements on small molecules, ωB97M-V missed three of our five marks. Its reaction enthalpies are off by 7 kJ/mol on average (8%) in 27 cases with no transition metal, which passed, and by 20 (24%) in 14 with one, which missed. Its 16 rates of abstraction are off threefold on average, which passed. Its 12 other rates are off twentyfold, and their changes between like cases by 106%, which missed. The worst are its only two of transition metals: Ti(NMe2)4 with NH3 is ten million times too slow, for no known reason, and Fe(CO)4 with H2, which changes spin, 20,000 times too fast. Its 20 activation energies are off by 7 kJ/mol (42%), which missed. In that order CCSD(T), which lacks that Ti case, is off by 6%, 16%, elevenfold, eightfold and 21%. Four more cases have no calculated rate. Nearly all the rates are of silanes and germanes, and none is of Mo, W, Ru, Rh or Ir, nor of an exchange between centres, a silylation, an addition to an oxo or a transfer of O.", "In 47 random cases with a rate, most of them small, a separate search from other random starts gave one over ten times higher in 1 (2%), by 300,000 times, and over ten times lower in 2.", "DFT refines only the potential's lowest saddle for a stage, unless that fails. "], "molecules": {"Al(N(CH3)2)3": {"spin": "singlet", "reacting_bonds": ["Al–N 1.78 Å, order 1.11"], "charges_e": ["Al +0.58"], "dipole_D": 0.0, "symmetry_number": 6}, "PH3": {"spin": "singlet", "reacting_bonds": ["H–P 1.42 Å, order 0.98"], "dipole_D": 0.72, "symmetry_number": 3}, "Al(N(CH3)2)2(PH2)": {"spin": "singlet", "reacting_bonds": ["Al–P 2.32 Å, order 1.08"], "charges_e": ["Al +0.50"], "dipole_D": 1.72, "symmetry_number": 1}, "HN(CH3)2": {"spin": "singlet", "reacting_bonds": ["H–N 1.01 Å, order 0.98"], "dipole_D": 1.07, "symmetry_number": 1}}, "reaction_enthalpy_at_298_K_kJ_mol": {"ωB97M-V": 39.5, "PW6B95-D3(BJ)": 34.6, "PBE0-D3(BJ)": 26.4, "r²SCAN-D4": 34.9, "range": "13.1 kJ/mol, 39% of their mean size", "signs": "agree"}, "of_which_zero_point_kJ_mol": 9.6, "reaction_entropy_at_298_K_J_mol_K": 43.2, "ωB97M-V_reaction_free_energy_at_1_bar_kJ_mol": {"100 °C": 23.3, "200 °C": 18.9, "300 °C": 14.4, "400 °C": 10.0}, "paths": [{"whole_spin": "singlet", "tries": 232, "path": "The lowest found. A lower one may exist.", "stages": [{"saddle_between": "the reactants' complex and the products' complex, by descents on the potential, whose saddle is like this one", "imaginary_mode_cm-1": "1274i", "enthalpy_over_the_free_reactants_at_298_K_kJ_mol": {"ωB97M-V": 65.7, "PW6B95-D3(BJ)": 59.5, "PBE0-D3(BJ)": 41.8, "r²SCAN-D4": 42.4, "range": "23.9 kJ/mol, 46% of their mean size", "signs": "agree"}, "of_which_zero_point_kJ_mol": -1.6, "entropy_at_298_K_J_mol_K": -137.0, "parting": ["Al–N 1.88 Å, order 0.77", "H–P 1.70 Å, order 0.53"], "forming": ["Al–P 2.73 Å, order 0.51", "H–N 1.41 Å, order 0.28"], "other_bonds_between_the_two": ["Al–H 1.93 Å, order 0.15"], "charge_on_the_first_reactants_atoms_e": 0.04, "structure_Å": "Al 0.00 0.00 0.00; C -1.07 -0.37 2.60; H -1.68 0.35 3.18; H -1.31 -1.38 2.99; H -0.01 -0.17 2.83; N -1.31 -0.26 1.18; C -2.69 -0.53 0.83; H -3.01 -1.54 1.14; H -2.84 -0.45 -0.26; H -3.39 0.19 1.31; C 2.84 0.49 0.16; H 3.52 -0.01 -0.56; H 2.55 1.46 -0.28; H 3.45 0.72 1.06; N 1.68 -0.30 0.49; C 2.03 -1.55 1.13; H 1.12 -2.13 1.37; H 2.58 -1.39 2.09; H 2.67 -2.19 0.49; C -1.39 2.32 -1.07; H -1.94 2.56 -2.00; H -2.12 1.97 -0.32; H -0.94 3.26 -0.70; N -0.38 1.30 -1.30; C 0.61 1.69 -2.30; H 0.12 1.98 -3.25; H 1.23 2.54 -1.96; H 1.29 0.84 -2.51; P -0.73 -1.65 -2.06; H -0.86 -2.22 -0.76; H -0.78 0.03 -1.77; H 0.68 -1.81 -2.10"}], "lowest_complexes_found": [{"what": "the products' complex", "enthalpy_over_the_free_reactants_at_298_K_kJ_mol": {"ωB97M-V": -69.6, "PW6B95-D3(BJ)": -70.3, "PBE0-D3(BJ)": -81.7, "r²SCAN-D4": -72.6, "range": "12.1 kJ/mol, 16% of their mean size", "signs": "agree"}, "entropy_at_298_K_J_mol_K": -135.2, "parting": ["Al–N 2.05 Å, order 0.54", "H–P 3.24 Å, order 0.00"], "forming": ["Al–P 2.35 Å, order 1.07", "H–N 1.02 Å, order 0.94"], "charge_on_the_first_reactants_atoms_e": 0.09}]}], "rates": {"°C": [100, 200, 300, 400], "log10_rate_constant_cm3_per_molecule_and_s": {"ωB97M-V": [-22.3, -20.4, -19.1, -18.1], "PW6B95-D3(BJ)": [-21.5, -19.7, -18.5, -17.7], "PBE0-D3(BJ)": [-19.0, -17.8, -16.9, -16.3], "r²SCAN-D4": [-19.2, -17.9, -17.0, -16.4], "range": [3.3, 2.6, 2.2, 1.8]}, "ωB97M-V_log10_chance_per_collision": [-13.0, -11.1, -9.8, -8.9], "ωB97M-V_limited_at_300_°C_by": "a saddle", "ωB97M-V_tunnelling_factor_at_the_highest_saddle": [2.9, 1.9, 1.6, 1.4]}, "run_times": ["search over shapes, conformers and spins, with the learned potential OrbMol-v2 (28 atoms): 123 s on 16 vCPUs (AMD EPYC).", "ωB97X-D3(BJ) relaxations and vibrations, and single points in four functionals, in PySCF (28 atoms): 1,302 s on 16 vCPUs (AMD EPYC).", "search over shapes, conformers and spins, with the learned potential OrbMol-v2, 3 runs (4 to 22 atoms): 14 to 121 s each on 4 vCPUs (AMD EPYC, Intel Xeon).", "ωB97X-D3(BJ) relaxations and vibrations, and single points in four functionals, in PySCF, 2 runs (4 to 10 atoms): 21 to 95 s each on 4 vCPUs (AMD EPYC).", "ωB97X-D3(BJ) relaxations and vibrations, and single points in four functionals, in PySCF (22 atoms): 2,308 s on 8 vCPUs (AMD EPYC).", "search for a reaction's path, with the learned potential OrbMol-v2, 2 runs (32 atoms): 2,620 to 3,312 s each on 16 vCPUs (AMD EPYC).", "ωB97X-D3(BJ) saddle search and vibrations, and single points in four functionals, in PySCF (32 atoms): 3,903 s on 16 vCPUs (AMD EPYC).", "ωB97X-D3(BJ) relaxation of a complex, its vibrations, and single points in four functionals, in PySCF (32 atoms): 2,682 s on 16 vCPUs (AMD EPYC)."]}